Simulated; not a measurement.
{"material": "Pnma Ca₃SiO(110) on P-3m1 CaZn₂P₂(0001)", "family": "junctions of semiconductors and insulators", "design": {"substrate": "CaZn2P2", "film": "Ca3SiO", "fit": 1}, "method": "One abrupt interface between two stoichiometric slabs in vacuum, at 0 K, with the film strained to the substrate. Indices are on the axes of each space group's standard setting. Each crystal was relaxed beforehand in r²SCAN+rVV10 in VASP. The learned potential PET-MAD ranked its faces and endings, and with D3 chose the arrangement, and but for magnetic metals and some other magnets set the film's thinning and inner displacements and each slab's far face, which DFT holds as they are. r²SCAN+rVV10 in our DFT code (PAW, 480 eV, dipole correction) relaxed up to 6 Å on each side of the interface, and the same atoms of each slab alone, for up to three pairs of endings. The values are those of the pair with the highest work of separation less the cost of its two cuts, which is the potential's less what the bare slabs gain in DFT. Band edges are those of the unstrained bulk crystals in HSE06, plus any spin–orbit shift from r²SCAN in VASP, lined up by the atoms' potentials in each slab's middle, and followed to the interface along any field there.", "check_against_measurements": {"summary": "The valence offsets were compared with published measurements on 103 pairs, whatever face was measured, and the conduction offsets on 40, many of them derived from measured gaps. They were 0.91 and 0.93 eV off (root mean square). Half of the valence offsets were within 0.38 eV, but 19 missed by over 1 eV, and the worst by 3.9 eV. Sorted afterwards, those with a face that is said to be made neutral by a partly filled plane, or with a warning of a field, did no better than predicting no change, and those with a gap of over 6 eV were about 1.2 eV off. The work and the dipole are unchecked. About a fifth of the library was added after this comparison: most of its magnets, ordered alloys and semimetals, every crystal of over 24 atoms, and those with Pr, Nd or a noble gas.", "properties": {"valence offset": {"bar": "missed, with a mean error in a change of 0.92 eV, against a bar of 0.35 and 1.76 for predicting no change", "least_change_taken_as_resolved": "0.95 eV"}, "conduction offset": {"bar": "missed, with a mean error in a change of 0.70 eV, against a bar of 0.35 and 1.42 for predicting no change", "least_change_taken_as_resolved": "0.95 eV"}}}, "warnings": ["Nothing tests how far the two crystals would react in time, or whether this interface could be grown. Other faces, endings or oxygen contents can give very different values."], "caution": "Some of these results are doubtful; see the notes after them.", "substrate": {"formula": "CaZn2P2", "space_group": "P-3m1", "lattice_lengths_A": [4.004, 4.004, 6.79], "face": "(0001)", "cells_in_the_ending": 1, "outer_planes_before_relaxing": "Zn, P at 0.7 Å, Ca at 2.5 Å", "on_the_relaxed_bare_face": "each element's outermost atom lies at a depth of 0.0 Å for Zn, 0.4 Å for P and 2.3 Å for Ca", "hse06_gap_eV": 1.5, "r2scan_rvv10_gap_without_spin_orbit_coupling_eV": 1.08, "spin_orbit_coupling_included": true, "bare_ionisation_energy_eV": 4.84, "bare_electron_affinity_eV": 3.35}, "film": {"formula": "Ca3SiO", "space_group": "Pnma", "lattice_lengths_A": [6.632, 9.374, 6.652], "face": "(110)", "cells_in_the_ending": 1, "outer_planes_before_relaxing": "Ca₃Si, O₂ at 1.5 Å, Ca₆Si₂ at 2.8 Å (the cut goes through a plane of Ca₆Si₂, and leaves it partly filled, with Ca₃Si)", "on_the_relaxed_bare_face": "each element's outermost atom lies at a depth of 0.0 Å for Ca, 0.1 Å for Si and 1.2 Å for O", "note": "The lattice lengths are the unstrained crystal's, and the bare levels the strained film's.", "hse06_gap_eV": 0.55, "r2scan_rvv10_gap_without_spin_orbit_coupling_eV": 0.27, "spin_orbit_coupling_included": false, "bare_ionisation_energy_eV": 2.72, "bare_electron_affinity_eV": 2.17}, "fit": "1 cell of Ca₃SiO(110) on 6 of CaZn₂P₂(0001), with [001] along [1-100], in 83.3 Å² and 210 atoms; the film is strained by +4.6% and +4.2% in the plane and −1.7% along its normal", "values": {"valence_offset_eV": 0.99, "conduction_offset_eV": 0.05, "work_of_separation_J_per_m2": 0.92, "shortest_distance_across_A": 2.62, "interface_dipole_eV": -1.13, "alignment": "between types I and II, as the two conduction edges are nearly level"}, "standard_errors": {"work_of_separation_J_per_m2": 0.06, "valence_offset_eV": 0.16, "conduction_offset_eV": 0.16, "interface_dipole_eV": 0.16, "shortest_distance_across_A": 0.15}, "definitions": {"valence_offset_eV": "The film's valence edge less the substrate's.", "conduction_offset_eV": "The film's conduction edge less the substrate's.", "work_of_separation_J_per_m2": "The energy to part the interface into two relaxed slabs, with the film still strained.", "shortest_distance_across_A": "The shortest distance between an atom of the substrate and one of the film.", "interface_dipole_eV": "How far joining raises the film's levels against the substrate's, from where a common vacuum level puts them.", "standard_errors": "Rough allowances for tied endings, a field in a slab, charge in r²SCAN's bands or a semimetal's gap on the k-mesh. They aren't statistical, and leave out the method's own error."}, "search": ["the learned potential PET-MAD, with D3's dispersion, relaxed 48 placings of 3 pairs of endings, and has a work of separation of 1.00 J/m² for this one", "CaZn₂P₂ ends, before relaxing and in one cell of its face, in Zn, P at 0.7 Å, Ca at 2.5 Å", "Ca₃SiO ends, before relaxing and in one cell of its face, in Ca₃Si, O₂ at 1.5 Å, Ca₆Si₂ at 2.8 Å (the cut goes through a plane of Ca₆Si₂, and leaves it partly filled, with Ca₃Si)"], "other_endings": ["in the same DFT with Ca₃SiO ending in Ca₃Si, O₂ at 1.4 Å, Ca₆Si₂ at 2.7 Å (the cut goes through a plane of Ca₆Si₂, and leaves it partly filled, with Ca₃Si), which ranks 0.03 J/m² behind: valence offset +1.34 eV, conduction offset +0.40 eV, dipole −0.67 eV and work of separation 0.92 J/m², with a bare ionisation energy of 2.83 eV for Ca₃SiO and Si–Zn nearest across (its joined cell's furthest atom, of Zn, moved 1.68 Å; less sure, for charge in r²SCAN's own bands, a rearranged joined cell and the start of a reaction or of mixing)", "in the same DFT with Ca₃SiO ending in Ca₃Si, O₂ at 1.4 Å, Ca₆Si₂ at 2.8 Å (the cut goes through a plane of Ca₆Si₂, and leaves it partly filled, with Ca₃Si), which ranks 0.10 J/m² behind: valence offset +1.31 eV, conduction offset +0.36 eV, dipole −0.82 eV and work of separation 0.80 J/m², with a bare ionisation energy of 2.72 eV for Ca₃SiO and Si–Zn nearest across (its joined cell's furthest atom, of Si, moved 0.66 Å; less sure, for charge in r²SCAN's own bands)", "another pair of endings ties with the first, in this ranking or in the potential's alone, so its values could have come first"], "bonding": "shortest distance across 2.62 Å (Si–Zn, the film's atom first); contacts within 1.17 times their covalent radii and 0.7 Å of both atoms' shortest: Si–Zn 2.4 per nm² at 2.62–2.64 Å, Ca–Zn 9.6 per nm² at 2.92–3.32 Å, Ca–P 6.0 per nm² at 3.04–3.22 Å", "structure": {"cell_A": [[0.0, 6.935, 0.0], [-12.011, 0.0, 0.0], [0.0, 0.0, 64.0]], "symbols": "Zn P Ca P Zn Zn P Ca P Zn Zn P Ca P Zn Zn P Ca P Zn Zn P Ca P Zn Zn P Ca P Zn Zn P Ca P Zn Zn P Ca P Zn Zn P Ca P Zn Zn P Ca P Zn Zn P Ca P Zn Zn P Ca P Zn Zn P Ca P Zn Zn P Ca P Zn Zn P Ca P Zn Zn P Ca P Zn Zn P Ca P Zn Zn P Ca P Zn Zn P Ca P Zn Zn P Ca P Zn Zn P Ca P Zn Zn P Ca P Zn Zn P Ca P Zn Zn P Ca P Zn Ca Si Ca Ca O O Ca Ca Si Ca Ca Si Ca Ca O O Ca Ca Si Ca Ca Si Ca Ca O O Ca Ca Si Ca Ca Si Ca Ca O O Ca Ca Si Ca Ca Si Ca Ca O O Ca Ca Si Ca Ca Si Ca Ca O O Ca Ca Si Ca Ca Si Ca Ca O O Ca Ca Si Ca Ca Si Ca Ca O O Ca Ca Si Ca Ca Si Ca Ca O O Ca Ca Si Ca", "substrate_atoms": 120, "positions_from_the_learned_potential_A": [[-6.01, 1.16, 6.63], [-8.01, 2.31, 6.99], [-8.01, 6.93, 8.9], [-6.01, 1.16, 10.67], [-8.01, 2.31, 11.37], [-6.01, 1.16, 13.18], [-8.01, 2.31, 13.88], [-8.01, -0.0, 15.67], [-6.01, 1.16, 17.45], [-8.01, 2.31, 18.16], [-6.01, 1.16, 19.97], [-8.01, 2.31, 20.67], [-8.01, -0.0, 22.46], [-6.01, 1.16, 24.24], [-8.01, 2.31, 24.95], [-6.01, 1.16, 26.76], [-8.01, 2.3, 27.48], [-8.01, 6.89, 29.19], [-5.88, 1.26, 31.41], [-8.03, 2.2, 31.41], [-8.01, 4.62, 6.63], [-10.01, 5.78, 6.99], [-10.01, 3.47, 8.9], [-8.01, 4.62, 10.67], [-10.01, 5.78, 11.37], [-8.01, 4.62, 13.18], [-10.01, 5.78, 13.88], [-10.01, 3.47, 15.67], [-8.01, 4.62, 17.45], [-10.01, 5.78, 18.16], [-8.01, 4.62, 19.97], [-10.01, 5.78, 20.67], [-10.01, 3.47, 22.46], [-8.01, 4.62, 24.24], [-10.01, 5.78, 24.95], [-8.01, 4.62, 26.76], [-10.01, 5.77, 27.48], [-9.99, 3.45, 29.19], [-7.96, 4.58, 31.27], [-10.01, 5.67, 31.58], [-2.0, 1.16, 6.63], [-4.01, 2.31, 6.99], [-4.0, 6.93, 8.9], [-2.0, 1.16, 10.67], [-4.0, 2.31, 11.37], [-2.0, 1.16, 13.18], [-4.0, 2.31, 13.88], [-4.0, -0.0, 15.67], [-2.0, 1.16, 17.45], [-4.0, 2.31, 18.16], [-2.0, 1.16, 19.97], [-4.0, 2.31, 20.67], [-4.0, -0.0, 22.46], [-2.0, 1.16, 24.24], [-4.0, 2.31, 24.95], [-2.0, 1.16, 26.76], [-4.0, 2.32, 27.44], [-3.94, 0.15, 29.26], [-1.99, 1.13, 31.33], [-3.58, 2.89, 31.97], [-4.01, 4.62, 6.63], [-6.01, 5.78, 6.99], [-6.01, 3.47, 8.9], [-4.0, 4.62, 10.67], [-6.01, 5.78, 11.37], [-4.0, 4.62, 13.18], [-6.01, 5.78, 13.88], [-6.01, 3.47, 15.67], [-4.0, 4.62, 17.45], [-6.01, 5.78, 18.16], [-4.0, 4.62, 19.97], [-6.01, 5.78, 20.67], [-6.01, 3.47, 22.46], [-4.0, 4.62, 24.24], [-6.01, 5.78, 24.95], [-4.0, 4.62, 26.76], [-6.01, 5.79, 27.46], [-6.0, 3.44, 29.19], [-4.06, 4.74, 30.63], [-5.95, 5.87, 31.44], [-10.01, 1.16, 6.63], [-0.0, 2.31, 6.99], [-0.0, 6.93, 8.9], [-10.01, 1.16, 10.67], [0.0, 2.31, 11.37], [-10.01, 1.16, 13.18], [0.0, 2.31, 13.88], [0.0, 0.0, 15.67], [-10.01, 1.16, 17.45], [0.0, 2.31, 18.16], [-10.01, 1.16, 19.97], [0.0, 2.31, 20.67], [0.0, 0.0, 22.46], [-10.01, 1.16, 24.24], [0.0, 2.31, 24.95], [-10.01, 1.16, 26.76], [-12.01, 2.29, 27.5], [-0.05, 6.83, 29.26], [-9.98, 1.04, 31.12], [-11.95, 2.2, 31.2], [-0.0, 4.62, 6.63], [-2.0, 5.78, 6.99], [-2.0, 3.47, 8.9], [-0.0, 4.62, 10.67], [-2.0, 5.78, 11.37], [0.0, 4.62, 13.18], [-2.0, 5.78, 13.88], [-2.0, 3.47, 15.67], [0.0, 4.62, 17.45], [-2.0, 5.78, 18.16], [0.0, 4.62, 19.97], [-2.0, 5.78, 20.67], [-2.0, 3.47, 22.46], [0.0, 4.62, 24.24], [-2.0, 5.78, 24.95], [0.0, 4.62, 26.76], [-2.01, 5.78, 27.45], [-2.03, 3.49, 29.19], [-0.02, 4.54, 31.23], [-2.17, 5.45, 32.04], [-6.01, 5.64, 57.17], [-3.43, 4.43, 57.23], [-3.47, 1.42, 57.37], [-0.77, 5.68, 57.32], [-5.28, 0.72, 56.15], [-11.55, 4.49, 56.0], [-3.93, 6.31, 54.81], [-10.28, 2.87, 55.12], [-1.24, 0.82, 54.91], [-7.2, 0.66, 54.77], [-1.45, 3.85, 54.92], [-7.51, 4.5, 54.75], [-10.62, 6.09, 54.75], [-4.82, 2.93, 54.89], [-3.4, 4.39, 53.47], [-9.37, 0.96, 53.65], [-2.09, 6.02, 52.3], [-8.21, 2.62, 52.33], [-11.4, 4.33, 52.18], [-5.38, 4.72, 52.21], [-11.38, 1.26, 52.28], [-5.4, 0.96, 52.19], [-8.63, 6.04, 52.19], [-2.55, 2.66, 52.13], [-1.41, 0.91, 50.92], [-7.41, 4.37, 50.92], [-0.26, 6.08, 49.7], [-6.18, 2.76, 49.61], [-9.43, 0.91, 49.6], [-3.42, 0.62, 49.59], [-9.42, 4.09, 49.59], [-3.39, 4.38, 49.57], [-6.65, 6.22, 49.56], [-0.57, 2.61, 49.46], [-11.42, 4.37, 48.26], [-5.41, 0.91, 48.26], [-10.25, 6.13, 47.05], [-4.17, 2.53, 46.95], [-7.43, 4.37, 46.94], [-1.4, 4.66, 46.92], [-7.39, 1.2, 46.91], [-1.39, 0.9, 46.91], [-4.64, 5.99, 46.91], [-10.56, 2.66, 46.81], [-9.41, 0.91, 45.6], [-3.41, 4.37, 45.6], [-8.27, 6.08, 44.38], [-2.17, 2.76, 44.29], [-5.43, 0.91, 44.28], [-11.43, 0.62, 44.27], [-5.41, 4.09, 44.26], [-11.39, 4.38, 44.25], [-2.64, 6.22, 44.24], [-8.57, 2.61, 44.14], [-7.41, 4.37, 42.94], [-1.4, 0.91, 42.94], [-6.25, 6.13, 41.73], [-0.16, 2.53, 41.63], [-3.43, 4.37, 41.62], [-9.41, 4.66, 41.6], [-3.39, 1.2, 41.59], [-9.39, 0.9, 41.59], [-0.64, 5.99, 41.58], [-6.55, 2.66, 41.49], [-5.4, 0.91, 40.28], [-11.41, 4.37, 40.28], [-4.1, 6.28, 38.96], [-10.18, 2.68, 38.99], [-1.37, 0.88, 39.03], [-7.39, 0.55, 38.87], [-1.39, 4.08, 38.94], [-7.45, 4.4, 39.03], [-10.57, 6.1, 38.83], [-4.72, 2.84, 38.92], [-3.4, 4.4, 37.71], [-9.44, 0.86, 37.5], [-1.95, 5.89, 36.14], [-8.14, 2.65, 36.4], [-11.33, 4.25, 36.42], [-5.37, 4.86, 36.3], [-11.62, 1.18, 36.43], [-5.49, 1.0, 36.4], [-8.59, 5.89, 36.0], [-2.81, 2.44, 36.43], [-1.56, 1.08, 35.13], [-7.28, 4.31, 35.22], [-6.25, 3.42, 33.53], [-3.66, 0.55, 33.78], [-3.36, 4.33, 34.01], [-0.81, 2.93, 33.89]], "relaxed_positions_A": [[-6.01, 1.16, 6.63], [-8.01, 2.31, 6.99], [-8.01, 6.93, 8.9], [-6.01, 1.16, 10.67], [-8.01, 2.31, 11.37], [-6.01, 1.16, 13.18], [-8.01, 2.31, 13.88], [-8.01, 0.0, 15.67], [-6.01, 1.16, 17.45], [-8.01, 2.31, 18.16], [-6.01, 1.16, 19.97], [-8.01, 2.31, 20.67], [-8.01, 0.0, 22.46], [-6.01, 1.16, 24.24], [-8.01, 2.31, 24.95], [-6.01, 1.16, 26.76], [-8.0, 2.28, 27.48], [-7.91, 6.83, 29.3], [-5.83, 1.18, 31.44], [-7.98, 2.19, 31.4], [-8.01, 4.62, 6.63], [-10.01, 5.78, 6.99], [-10.01, 3.47, 8.9], [-8.01, 4.62, 10.67], [-10.01, 5.78, 11.37], [-8.01, 4.62, 13.18], [-10.01, 5.78, 13.88], [-10.01, 3.47, 15.67], [-8.01, 4.62, 17.45], [-10.01, 5.78, 18.16], [-8.01, 4.62, 19.97], [-10.01, 5.78, 20.67], [-10.01, 3.47, 22.46], [-8.01, 4.62, 24.24], [-10.01, 5.78, 24.95], [-8.01, 4.62, 26.76], [-10.0, 5.77, 27.5], [-9.97, 3.43, 29.22], [-7.85, 4.55, 31.33], [-9.94, 5.6, 31.62], [-2.0, 1.16, 6.63], [-4.01, 2.31, 6.99], [-4.0, 6.93, 8.9], [-2.0, 1.16, 10.67], [-4.0, 2.31, 11.37], [-2.0, 1.16, 13.18], [-4.0, 2.31, 13.88], [-4.0, 0.0, 15.67], [-2.0, 1.16, 17.45], [-4.0, 2.31, 18.16], [-2.0, 1.16, 19.97], [-4.0, 2.31, 20.67], [-4.0, 0.0, 22.46], [-2.0, 1.16, 24.24], [-4.0, 2.31, 24.95], [-2.0, 1.16, 26.76], [-4.0, 2.32, 27.42], [-3.97, 0.14, 29.27], [-1.99, 1.16, 31.33], [-3.85, 2.8, 31.77], [-4.01, 4.62, 6.63], [-6.01, 5.78, 6.99], [-6.01, 3.47, 8.9], [-4.0, 4.62, 10.67], [-6.01, 5.78, 11.37], [-4.0, 4.62, 13.18], [-6.01, 5.78, 13.88], [-6.01, 3.47, 15.67], [-4.0, 4.62, 17.45], [-6.01, 5.78, 18.16], [-4.0, 4.62, 19.97], [-6.01, 5.78, 20.67], [-6.01, 3.47, 22.46], [-4.0, 4.62, 24.24], [-6.01, 5.78, 24.95], [-4.0, 4.62, 26.76], [-6.0, 5.78, 27.45], [-5.98, 3.45, 29.21], [-3.94, 4.7, 30.44], [-5.58, 5.66, 31.91], [-10.01, 1.16, 6.63], [-0.0, 2.31, 6.99], [-0.0, 6.93, 8.9], [-10.01, 1.16, 10.67], [0.0, 2.31, 11.37], [-10.01, 1.16, 13.18], [0.0, 2.31, 13.88], [0.0, 0.0, 15.67], [-10.01, 1.16, 17.45], [0.0, 2.31, 18.16], [-10.01, 1.16, 19.97], [0.0, 2.31, 20.67], [0.0, 0.0, 22.46], [-10.01, 1.16, 24.24], [0.0, 2.31, 24.95], [-10.01, 1.16, 26.76], [-11.99, 2.28, 27.48], [-0.03, 6.82, 29.28], [-9.94, 1.0, 31.16], [-11.91, 2.18, 31.32], [-0.0, 4.62, 6.63], [-2.0, 5.78, 6.99], [-2.0, 3.47, 8.9], [-0.0, 4.62, 10.67], [-2.0, 5.78, 11.37], [0.0, 4.62, 13.18], [-2.0, 5.78, 13.88], [-2.0, 3.47, 15.67], [0.0, 4.62, 17.45], [-2.0, 5.78, 18.16], [0.0, 4.62, 19.97], [-2.0, 5.78, 20.67], [-2.0, 3.47, 22.46], [0.0, 4.62, 24.24], [-2.0, 5.78, 24.95], [0.0, 4.62, 26.76], [-1.99, 5.78, 27.44], [-1.95, 3.45, 29.18], [0.0, 4.53, 31.26], [-2.19, 5.59, 31.86], [-6.21, 5.76, 57.17], [-3.63, 4.55, 57.23], [-3.67, 1.54, 57.36], [-0.97, 5.81, 57.32], [-5.48, 0.85, 56.14], [-11.75, 4.61, 55.99], [-4.13, 6.44, 54.81], [-10.48, 3.0, 55.12], [-1.44, 0.94, 54.91], [-7.4, 0.78, 54.76], [-1.65, 3.98, 54.92], [-7.72, 4.63, 54.74], [-10.82, 6.22, 54.74], [-5.02, 3.06, 54.89], [-3.6, 4.51, 53.46], [-9.57, 1.08, 53.65], [-2.29, 6.14, 52.3], [-8.41, 2.74, 52.33], [-11.61, 4.46, 52.17], [-5.58, 4.84, 52.21], [-11.58, 1.38, 52.28], [-5.6, 1.08, 52.19], [-8.83, 6.17, 52.19], [-2.75, 2.78, 52.13], [-1.61, 1.03, 50.91], [-7.61, 4.5, 50.91], [-0.46, 6.21, 49.7], [-6.38, 2.88, 49.6], [-9.64, 1.04, 49.6], [-3.62, 0.74, 49.59], [-9.62, 4.21, 49.58], [-3.59, 4.5, 49.57], [-6.85, 6.35, 49.56], [-0.77, 2.74, 49.46], [-11.62, 4.5, 48.25], [-5.61, 1.03, 48.25], [-10.45, 6.26, 47.05], [-4.37, 2.65, 46.95], [-7.63, 4.49, 46.94], [-1.6, 4.79, 46.92], [-7.59, 1.32, 46.91], [-1.59, 1.02, 46.9], [-4.84, 6.11, 46.9], [-10.76, 2.78, 46.8], [-9.61, 1.03, 45.59], [-3.61, 4.5, 45.59], [-8.47, 6.21, 44.38], [-2.37, 2.88, 44.28], [-5.63, 1.04, 44.28], [-11.63, 0.74, 44.27], [-5.61, 4.21, 44.26], [-11.59, 4.5, 44.25], [-2.84, 6.35, 44.24], [-8.77, 2.74, 44.14], [-7.61, 4.5, 42.93], [-1.61, 1.03, 42.93], [-6.45, 6.26, 41.73], [-0.36, 2.65, 41.63], [-3.63, 4.49, 41.62], [-9.61, 4.79, 41.6], [-3.59, 1.32, 41.59], [-9.59, 1.02, 41.58], [-0.84, 6.11, 41.58], [-6.75, 2.78, 41.48], [-5.61, 1.03, 40.27], [-11.61, 4.5, 40.27], [-4.31, 6.39, 38.99], [-10.43, 2.76, 39.01], [-1.55, 1.01, 38.96], [-7.59, 0.68, 38.89], [-1.59, 4.24, 38.97], [-7.64, 4.54, 39.0], [-10.73, 6.22, 38.82], [-4.9, 2.97, 38.93], [-3.59, 4.56, 37.67], [-9.64, 0.98, 37.48], [-2.2, 6.07, 36.23], [-8.37, 2.82, 36.51], [-11.6, 4.37, 36.36], [-5.59, 5.0, 36.3], [-11.79, 1.29, 36.35], [-5.66, 1.16, 36.32], [-8.75, 6.03, 35.97], [-2.96, 2.59, 36.46], [-1.79, 1.26, 35.08], [-7.47, 4.39, 35.27], [-6.44, 3.18, 33.77], [-3.7, 0.7, 33.8], [-3.74, 4.58, 33.72], [-1.07, 3.2, 33.85]], "largest_force_eV_per_A": 0.031}, "notes_on_the_results": {"warnings": ["In the slab of Ca₃SiO, the elements' potentials have shifted from the bulk's by amounts that differ by 0.34 eV, and their mean places its edges.", "Ca₃SiO's bare levels, and so the dipole, are those of its partly filled plane, and may be far from a real surface's. So may the line-up, where the crystals hardly bond."]}, "run_times": ["structure search with the learned potential PET-MAD and D3 (210 atoms): 299 s on 16 vCPUs (Intel Xeon).", "r²SCAN+rVV10 potentials and edges of a bulk crystal in our DFT code, 2 runs (5 to 20 atoms): 6 s each on 16 vCPUs (AMD EPYC).", "HSE06 band edges of a bulk crystal in our DFT code (5 atoms): 8 s on 16 vCPUs (AMD EPYC).", "HSE06 band edges of a bulk crystal in our DFT code (20 atoms): 9 s on 60 vCPUs (AMD EPYC).", "r²SCAN+rVV10 relaxation of a slab in our DFT code, 7 runs (90 to 210 atoms): 96 to 1,438 s each on 16 vCPUs (Intel Xeon).", "r²SCAN+rVV10 single point of a slab in our DFT code, 7 runs (90 to 210 atoms): 80 to 593 s each on 16 vCPUs (AMD EPYC, Intel Xeon)."]}